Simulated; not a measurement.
{"series": "Diffusion of B along the Σ17 (530)[001] symmetric tilt boundary of metals", "what_changes": "the host", "about": "These values are gathered from the members' own records, and the series may have further members that aren't given here. A pair of members is compared in the methods that have both. The methods disagree on it if two put it in opposite orders, each by more than any stated margin, and it's otherwise too close to tell if one is within that margin. Signs are counted likewise. A percentage is null where the mean size is within the margin. Agreement between methods doesn't show that they're right.", "quantities": [{"quantity": "activation energy in the easiest direction, in eV", "methods_and_checks": ["r²SCAN forms and saddles in the DFT code, from a learned potential's search, with the other methods as single points on those structures, scaled to their own lattices. They're at 0 K, with one defect in a small periodic cell. Each activation energy counts from the lowest state in its own cell, so a boundary that binds the mover can have a higher one than the crystal and still carry more. H, B, C, N and O were made to travel only as interstitials. This sort missed its lab check, of activation energies in metals. Differences between guests in one metal were off by 0.41 eV, or 148% of their measured size. Differences between metals' self-diffusion were off by 0.50 eV, or 54% of their measured size. Most guests' measurements are of the triple product, which includes segregation, and were compared with the route's top over the guest in the perfect crystal. The median of three of our higher-energy boundaries stood for a polycrystal. Each was taken in its easiest direction, though a real polycrystal needs the harder ones too."], "members": [{"member": "Mo (bcc)", "r²SCAN": 2.58, "PBEsol": 2.5, "RPBE": 2.37}, {"member": "W (bcc)", "r²SCAN": 2.84, "PBEsol": 2.77, "RPBE": 2.55}], "agreement": {"margin": 0.05, "all methods": {"on_each_member's_sign": {"agree": 2, "disagree": 0}, "on_each_pair's_order": {"agree": 1, "disagree": 0}}, "PBEsol against r²SCAN": {"on_each_member's_sign": {"agree": 2, "disagree": 0}, "on_each_pair's_order": {"agree": 1, "disagree": 0}, "mean_difference": -0.075, "mean_absolute_difference_as_percent_of_the_mean_size": 2.8, "mean_absolute_difference_in_changes_between_members_as_percent_of_their_mean_size": 3.8}, "RPBE against r²SCAN": {"on_each_member's_sign": {"agree": 2, "disagree": 0}, "on_each_pair's_order": {"agree": 1, "disagree": 0}, "mean_difference": -0.25, "mean_absolute_difference_as_percent_of_the_mean_size": 9.2, "mean_absolute_difference_in_changes_between_members_as_percent_of_their_mean_size": 30.8}}}, {"quantity": "segregation energy of the lowest state, in eV (negative where it's bound)", "methods_and_checks": ["r²SCAN forms and saddles in the DFT code, from a learned potential's search, with the other methods as single points on those structures, scaled to their own lattices. They're at 0 K, with one defect in a small periodic cell. Each activation energy counts from the lowest state in its own cell, so a boundary that binds the mover can have a higher one than the crystal and still carry more. H, B, C, N and O were made to travel only as interstitials. This sort missed its lab check, of activation energies in metals. Differences between guests in one metal were off by 0.41 eV, or 148% of their measured size. Differences between metals' self-diffusion were off by 0.50 eV, or 54% of their measured size. Most guests' measurements are of the triple product, which includes segregation, and were compared with the route's top over the guest in the perfect crystal. The median of three of our higher-energy boundaries stood for a polycrystal. Each was taken in its easiest direction, though a real polycrystal needs the harder ones too."], "members": [{"member": "Mo (bcc)", "r²SCAN": -3.23, "PBEsol": -3.19, "RPBE": -2.95}, {"member": "W (bcc)", "r²SCAN": -3.97, "PBEsol": -3.86, "RPBE": -3.6}], "agreement": {"margin": 0.05, "all methods": {"on_each_member's_sign": {"agree": 2, "disagree": 0}, "on_each_pair's_order": {"agree": 1, "disagree": 0}}, "PBEsol against r²SCAN": {"on_each_member's_sign": {"agree": 2, "disagree": 0}, "on_each_pair's_order": {"agree": 1, "disagree": 0}, "mean_difference": 0.075, "mean_absolute_difference_as_percent_of_the_mean_size": 2.1, "mean_absolute_difference_in_changes_between_members_as_percent_of_their_mean_size": 9.5}, "RPBE against r²SCAN": {"on_each_member's_sign": {"agree": 2, "disagree": 0}, "on_each_pair's_order": {"agree": 1, "disagree": 0}, "mean_difference": 0.325, "mean_absolute_difference_as_percent_of_the_mean_size": 9.0, "mean_absolute_difference_in_changes_between_members_as_percent_of_their_mean_size": 12.2}}}, {"quantity": "activation energy in the easiest direction less the perfect crystal's, in eV", "methods_and_checks": ["r²SCAN forms and saddles in the DFT code, from a learned potential's search, with the other methods as single points on those structures, scaled to their own lattices. They're at 0 K, with one defect in a small periodic cell. Each activation energy counts from the lowest state in its own cell, so a boundary that binds the mover can have a higher one than the crystal and still carry more. H, B, C, N and O were made to travel only as interstitials. This sort missed its lab check, of activation energies in metals. Differences between guests in one metal were off by 0.41 eV, or 148% of their measured size. Differences between metals' self-diffusion were off by 0.50 eV, or 54% of their measured size. Most guests' measurements are of the triple product, which includes segregation, and were compared with the route's top over the guest in the perfect crystal. The median of three of our higher-energy boundaries stood for a polycrystal. Each was taken in its easiest direction, though a real polycrystal needs the harder ones too."], "members": [{"member": "Mo (bcc)", "r²SCAN": 1.29, "PBEsol": 1.26, "RPBE": 1.17}, {"member": "W (bcc)", "r²SCAN": 1.15, "PBEsol": 1.17, "RPBE": 0.99}], "agreement": {"margin": 0.05, "all methods": {"on_each_member's_sign": {"agree": 2, "disagree": 0}, "on_each_pair's_order": {"agree": 1, "disagree": 0}}, "PBEsol against r²SCAN": {"on_each_member's_sign": {"agree": 2, "disagree": 0}, "on_each_pair's_order": {"agree": 1, "disagree": 0}, "mean_difference": -0.005, "mean_absolute_difference_as_percent_of_the_mean_size": 2.0, "mean_absolute_difference_in_changes_between_members_as_percent_of_their_mean_size": 35.7}, "RPBE against r²SCAN": {"on_each_member's_sign": {"agree": 2, "disagree": 0}, "on_each_pair's_order": {"agree": 1, "disagree": 0}, "mean_difference": -0.14, "mean_absolute_difference_as_percent_of_the_mean_size": 11.5, "mean_absolute_difference_in_changes_between_members_as_percent_of_their_mean_size": 28.6}}}, {"quantity": "activation energy of that mover's dilute flux in the easiest direction less the perfect crystal's, in eV (with the segregation energy counted)", "methods_and_checks": ["r²SCAN forms and saddles in the DFT code, from a learned potential's search, with the other methods as single points on those structures, scaled to their own lattices. They're at 0 K, with one defect in a small periodic cell. Each activation energy counts from the lowest state in its own cell, so a boundary that binds the mover can have a higher one than the crystal and still carry more. H, B, C, N and O were made to travel only as interstitials. This sort missed its lab check, of activation energies in metals. Differences between guests in one metal were off by 0.41 eV, or 148% of their measured size. Differences between metals' self-diffusion were off by 0.50 eV, or 54% of their measured size. Most guests' measurements are of the triple product, which includes segregation, and were compared with the route's top over the guest in the perfect crystal. The median of three of our higher-energy boundaries stood for a polycrystal. Each was taken in its easiest direction, though a real polycrystal needs the harder ones too."], "members": [{"member": "Mo (bcc)", "r²SCAN": -1.94, "PBEsol": -1.93, "RPBE": -1.79}, {"member": "W (bcc)", "r²SCAN": -2.82, "PBEsol": -2.69, "RPBE": -2.62}], "agreement": {"margin": 0.05, "all methods": {"on_each_member's_sign": {"agree": 2, "disagree": 0}, "on_each_pair's_order": {"agree": 1, "disagree": 0}}, "PBEsol against r²SCAN": {"on_each_member's_sign": {"agree": 2, "disagree": 0}, "on_each_pair's_order": {"agree": 1, "disagree": 0}, "mean_difference": 0.07, "mean_absolute_difference_as_percent_of_the_mean_size": 2.9, "mean_absolute_difference_in_changes_between_members_as_percent_of_their_mean_size": 13.6}, "RPBE against r²SCAN": {"on_each_member's_sign": {"agree": 2, "disagree": 0}, "on_each_pair's_order": {"agree": 1, "disagree": 0}, "mean_difference": 0.175, "mean_absolute_difference_as_percent_of_the_mean_size": 7.4, "mean_absolute_difference_in_changes_between_members_as_percent_of_their_mean_size": 5.7}}}]}